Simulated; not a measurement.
{"material": "Pm-3m NiAl(110) on C2/c V₂Se₉(110)", "family": "metals on semiconductors and insulators", "design": {"substrate": "V2Se9", "film": "NiAl", "fit": 1}, "method": "One abrupt interface between two stoichiometric slabs in vacuum, at 0 K, with the film strained to the substrate. Indices are on the axes of each space group's standard setting. Each crystal was relaxed beforehand in r²SCAN+rVV10 in VASP. The learned potential PET-MAD ranked its faces and endings, and with D3 chose the arrangement, and but for magnetic metals and some other magnets set the film's thinning and inner displacements and each slab's far face, which DFT holds as they are. r²SCAN+rVV10 in our DFT code (PAW, 480 eV, dipole correction) relaxed up to 6 Å on each side of the interface, and the same atoms of each slab alone, for up to three pairs of endings. The values are those of the pair with the highest work of separation less the cost of its two cuts, which is the potential's less what the bare slabs gain in DFT. Band edges are those of the unstrained bulk crystals in HSE06, plus any spin–orbit shift from r²SCAN in VASP, lined up by the atoms' potentials in each slab's middle, and followed to the interface along any field there.", "check_against_measurements": {"summary": "The barriers were compared with published measurements on 249 pairs, whatever face was measured and with a pair's two barriers related by its measured gap, and were 0.45 eV off for electrons and 0.53 for holes (root mean square), with the largest misses on wide gaps. Their differences between two substrates under one metal beat predicting none, though for electrons only narrowly without the gaps of over 5 eV, but those between two metals on one substrate didn't: they were 0.44 eV off against 0.38, though 70% of those measured at 0.2 eV or more had the right sign. The works were compared with those of 62 pairs, mostly from liquid drops on ceramics or glass and then raised by 28% (the median by which the solid metals' calculated surface energies exceed their liquids' measured surface tensions), and were 0.76 J/m² too high on average, most of all on nitrides, SiC and diamond, and their differences were worse than predicting none (1.04 against 0.54 J/m²). The dipole is unchecked. Where two metals' barriers were calculated to differ by 0.65 eV or more, the measured difference was typically a third of that, so a ranking of metals is the calculation's, and may not hold in real contacts. The 25 electron barriers that were calculated at 0.6 eV or less, with 1.5 eV or more for holes, were 0.5 eV too low on average. About a fifth of the library was added after this comparison: most of its magnets, ordered alloys and semimetals, every crystal of over 24 atoms, and those with Pr, Nd or a noble gas. Eleven electron barriers with those metals, seven of them Cr's, were then 0.77 eV off, or 0.43 without Cr on BN, which was 2.2 eV too low. Three more were stopped unfinished.", "properties": {"electron barrier": {"bar": "missed, with an error in a change of substrate of 0.63 eV, against a bar of 0.40 and 1.31 for predicting no change", "least_change_taken_as_resolved": "0.65 eV"}, "hole barrier": {"bar": "missed, with an error in a change of substrate of 0.80 eV, against a bar of 0.40 and 1.71 for predicting no change", "least_change_taken_as_resolved": "0.8 eV"}}, "failed": {"a barrier's change between two metals on one substrate": "an error of 0.44 eV, against a bar of 0.40 and 0.38 for predicting no change", "work of separation": "an error in a change of 1.04 J/m², against a bar of 0.45 and 0.54 for predicting no change"}}, "known_limit": "Against measurements of liquid metals on crystals with a gap, this method's works of separation did worse than predicting no change. They are those of ideal, clean faces, and can be many times the measured ones, above all on diamond, SiC and nitrides.", "warnings": ["Nothing tests how far the two crystals would react in time, or whether this interface could be grown. Other faces, endings or oxygen contents can give very different values."], "caution": "Some of these results are doubtful; see the notes after them.", "substrate": {"formula": "V2Se9", "space_group": "C2/c", "lattice_lengths_A": [10.542, 12.554, 8.15], "face": "(110)", "cells_in_the_ending": 1, "outer_planes_before_relaxing": "Se, Se at 0.7 Å, VSe at 1.1 Å, Se₄ at 2.4 Å (the cut goes through a plane of Se₂, and leaves it partly filled, with Se)", "on_the_relaxed_bare_face": "each element's outermost atom lies at a depth of 0.0 Å for Se and 1.8 Å for V", "hse06_gap_eV": 1.53, "r2scan_rvv10_gap_without_spin_orbit_coupling_eV": 0.8, "spin_orbit_coupling_included": true, "bare_ionisation_energy_eV": 5.71, "bare_electron_affinity_eV": 4.18}, "film": {"formula": "NiAl", "space_group": "Pm-3m", "lattice_lengths_A": [2.857, 2.857, 2.857], "face": "(110)", "cells_in_the_ending": 1, "outer_planes_before_relaxing": "NiAl, NiAl at 2.0 Å", "on_the_relaxed_bare_face": "each element's outermost atom lies at a depth of 0.0 Å for Al and 0.2 Å for Ni", "note": "The lattice lengths are the unstrained crystal's, and the bare levels the strained film's.", "bare_work_function_eV": 4.89}, "fit": "12 cells of NiAl(110) on 2 of V₂Se₉(110), with [001] along [1-12], in 133.3 Å² and 276 atoms; the film is strained by −1.4% and −2.4% in the plane and +1.4% along its normal", "values": {"electron_barrier_eV": 0.74, "hole_barrier_eV": 0.79, "work_of_separation_J_per_m2": 1.14, "shortest_distance_across_A": 2.32, "interface_dipole_eV": -0.03}, "standard_errors": {}, "definitions": {"electron_barrier_eV": "The substrate's conduction edge less the Fermi level.", "hole_barrier_eV": "The Fermi level less the substrate's valence edge.", "work_of_separation_J_per_m2": "The energy to part the interface into two relaxed slabs, with the film still strained.", "shortest_distance_across_A": "The shortest distance between an atom of the substrate and one of the film.", "interface_dipole_eV": "How far joining raises the film's levels against the substrate's, from where a common vacuum level puts them."}, "search": ["the learned potential PET-MAD, with D3's dispersion, relaxed 32 placings, and has a work of separation of 1.17 J/m² for this one", "V₂Se₉ ends, before relaxing and in one cell of its face, in Se, Se at 0.7 Å, VSe at 1.1 Å, Se₄ at 2.4 Å (the cut goes through a plane of Se₂, and leaves it partly filled, with Se)", "NiAl ends, before relaxing and in one cell of its face, in NiAl, NiAl at 2.0 Å"], "other_endings": [], "bonding": "shortest distance across 2.32 Å (Ni–Se, the film's atom first); contacts within 1.17 times their covalent radii and 0.7 Å of both atoms' shortest: Ni–Se 7.5 per nm² at 2.32–2.60 Å, Al–Se 6.8 per nm² at 2.43–2.68 Å, Ni–V 2.3 per nm² at 2.68–2.80 Å, Al–V 3.0 per nm² at 2.73–3.12 Å", "structure": {"cell_A": [[7.595, 8.178, 0.0], [-8.705, 8.178, 0.0], [0.0, 0.0, 50.4]], "symbols": "Se Se V Se Se Se Se Se V Se Se Se Se V Se Se Se Se Se V Se Se Se Se V Se Se Se Se Se V Se Se Se Se V Se Se Se Se Se V Se Se Se Se V Se Se Se Se Se V Se Se Se Se V Se Se Se Se Se V Se Se Se Se V Se Se Se Se Se V Se Se Se Se V Se Se Se Se Se V Se Se Se Se V Se Se Se Se Se V Se Se Se Se V Se Se Se Se Se V Se Se Se Se V Se Se Se Se Se V Se Se Se Se V Se Se Se Se Se V Se Se Ni Al Ni Al Ni Al Ni Al Ni Al Ni Al Ni Al Ni Al Ni Al Ni Al Ni Al Ni Al Ni Al Ni Al Ni Al Ni Al Ni Al Ni Al Ni Al Ni Al Ni Al Ni Al Ni Al Ni Al Ni Al Ni Al Ni Al Ni Al Ni Al Ni Al Ni Al Ni Al Ni Al Ni Al Ni Al Ni Al Ni Al Ni Al Ni Al Ni Al Ni Al Ni Al Ni Al Ni Al Ni Al Ni Al Ni Al Ni Al Ni Al Ni Al Ni Al Ni Al Ni Al Ni Al Ni Al Ni Al Ni Al Ni Al Ni Al Ni Al Ni Al Ni Al Ni Al Ni Al Ni Al Ni Al Ni Al Ni Al Ni Al Ni Al Ni Al Ni Al", "substrate_atoms": 132, "positions_from_the_learned_potential_A": [[5.01, 5.8, 7.14], [-5.6, 11.34, 7.98], [-3.28, 12.27, 8.8], [-1.68, 13.99, 8.24], [1.71, 4.21, 9.55], [-3.16, 9.85, 9.13], [2.64, 7.87, 9.72], [-7.53, 8.99, 9.69], [-5.54, 10.36, 10.32], [-1.34, 11.2, 9.94], [-4.29, 12.8, 10.76], [0.35, 6.11, 11.81], [6.15, 7.09, 11.82], [-6.56, 8.38, 11.93], [-4.46, 9.69, 12.47], [2.25, 2.63, 12.62], [-0.86, 8.91, 12.78], [2.79, 6.32, 12.78], [-2.39, 12.47, 13.95], [-1.39, 14.79, 14.05], [1.61, 7.54, 14.41], [0.14, 4.53, 15.1], [5.24, 7.46, 15.19], [3.77, 4.44, 15.88], [-2.49, 13.55, 16.24], [-1.49, 15.86, 16.34], [2.58, 5.66, 17.51], [-2.46, 11.25, 17.51], [-5.01, 9.33, 17.72], [1.72, 2.32, 17.74], [-4.91, 11.78, 18.37], [-1.28, 13.08, 18.42], [5.0, 5.89, 18.48], [0.93, 7.55, 19.86], [-1.49, 8.54, 19.92], [-6.01, 9.84, 19.97], [-3.94, 11.12, 20.6], [2.79, 4.11, 20.62], [0.25, 2.19, 20.82], [3.35, 7.78, 20.83], [-1.84, 13.93, 21.99], [-0.28, 8.07, 22.1], [-5.98, 9.0, 22.46], [0.69, 5.98, 23.14], [-2.35, 8.91, 23.24], [4.32, 5.9, 23.92], [-1.94, 15.01, 24.29], [0.18, 0.96, 24.39], [3.15, 7.17, 25.51], [-1.95, 12.68, 25.57], [-4.66, 10.83, 25.66], [2.07, 3.8, 25.93], [4.27, 5.07, 26.37], [-0.2, 6.34, 26.51], [5.54, 7.33, 26.5], [-6.42, 8.8, 28.21], [-1.06, 10.59, 29.12], [-5.45, 11.26, 28.02], [-3.47, 12.66, 28.59], [3.18, 5.52, 28.59], [1.37, 3.12, 29.99], [-4.2, 9.31, 28.73], [-1.58, 15.08, 30.82], [-7.64, 8.75, 30.55], [-3.93, 10.98, 31.34], [3.67, 7.63, 31.35], [-3.14, 5.8, 7.14], [2.55, 11.34, 7.98], [-2.72, 4.1, 8.8], [-1.12, 5.81, 8.24], [1.16, 12.38, 9.55], [4.99, 9.85, 9.13], [-5.51, 7.87, 9.72], [0.62, 8.99, 9.69], [2.61, 10.36, 10.32], [-0.78, 3.02, 9.94], [-3.74, 4.62, 10.76], [-0.2, 14.29, 11.81], [-2.0, 7.09, 11.82], [1.58, 8.38, 11.93], [3.69, 9.69, 12.47], [1.7, 10.81, 12.62], [-0.31, 0.73, 12.78], [-5.36, 6.32, 12.78], [-1.84, 4.3, 13.95], [-0.84, 6.61, 14.05], [-6.54, 7.54, 14.41], [-0.42, 12.7, 15.1], [-2.91, 7.46, 15.19], [-4.38, 4.44, 15.88], [-1.94, 5.37, 16.24], [-0.93, 7.68, 16.34], [-5.57, 5.66, 17.51], [-1.91, 3.07, 17.51], [3.14, 9.33, 17.72], [1.17, 10.5, 17.74], [3.24, 11.78, 18.37], [-0.73, 4.9, 18.42], [-3.15, 5.89, 18.48], [-7.22, 7.55, 19.86], [6.66, 8.54, 19.92], [2.14, 9.84, 19.97], [4.21, 11.12, 20.6], [2.24, 12.29, 20.62], [-0.31, 10.37, 20.82], [-4.8, 7.78, 20.83], [-1.28, 5.75, 21.99], [-8.43, 8.07, 22.1], [2.17, 9.0, 22.46], [0.14, 14.16, 23.14], [5.8, 8.91, 23.24], [-3.83, 5.9, 23.92], [-1.38, 6.83, 24.29], [-0.38, 9.14, 24.39], [-4.97, 7.18, 25.51], [-1.35, 4.55, 25.54], [3.58, 10.83, 25.87], [1.65, 12.05, 26.02], [-3.75, 5.12, 26.38], [-0.8, 14.49, 26.51], [-2.54, 7.38, 26.47], [1.79, 9.23, 28.7], [-0.46, 1.84, 29.17], [2.8, 11.52, 28.17], [-2.66, 4.52, 28.61], [-4.56, 5.8, 28.59], [0.47, 12.33, 29.24], [4.1, 9.51, 28.89], [-0.69, 8.08, 31.07], [0.74, 10.35, 30.72], [2.94, 11.78, 31.16], [-5.83, 7.16, 31.05], [-2.45, 3.82, 43.1], [-2.95, 6.21, 43.26], [-3.9, 5.18, 41.11], [-1.5, 4.84, 41.16], [-2.45, 3.82, 39.11], [-2.95, 6.21, 39.1], [-3.9, 5.19, 37.06], [-1.5, 4.86, 37.07], [-2.46, 3.83, 35.07], [-2.95, 6.21, 35.0], [-3.9, 5.12, 33.08], [-1.49, 4.84, 32.97], [0.45, 1.1, 43.1], [-0.05, 3.48, 43.26], [-1.0, 2.46, 41.11], [1.4, 2.12, 41.16], [0.45, 1.09, 39.11], [-0.05, 3.48, 39.1], [-1.0, 2.47, 37.09], [1.4, 2.11, 37.07], [0.49, 1.09, 35.01], [-0.05, 3.48, 35.08], [-0.95, 2.5, 33.13], [1.38, 2.14, 32.79], [-5.35, 6.55, 43.1], [-5.85, 8.93, 43.26], [-6.8, 7.91, 41.11], [-4.4, 7.57, 41.16], [-5.35, 6.55, 39.11], [-5.85, 8.93, 39.1], [-6.81, 7.9, 37.08], [-4.4, 7.56, 37.05], [-5.36, 6.53, 34.97], [-5.85, 8.91, 35.08], [-6.8, 7.97, 33.05], [-4.33, 7.54, 32.96], [-0.55, 5.87, 43.1], [-1.05, 8.25, 43.26], [-2.0, 7.23, 41.11], [0.4, 6.89, 41.16], [-0.55, 5.87, 39.11], [-1.05, 8.25, 39.1], [-2.01, 7.24, 37.05], [0.4, 6.9, 37.07], [-0.56, 5.89, 35.04], [-1.04, 8.26, 35.02], [-1.99, 7.26, 33.03], [0.43, 6.81, 32.9], [2.35, 3.14, 43.1], [1.85, 5.53, 43.26], [0.9, 4.5, 41.11], [3.3, 4.16, 41.16], [2.35, 3.14, 39.11], [1.85, 5.52, 39.1], [0.9, 4.5, 37.09], [3.3, 4.15, 37.07], [2.34, 3.1, 35.01], [1.84, 5.5, 35.1], [0.9, 4.48, 33.13], [3.29, 4.15, 32.95], [-3.45, 8.59, 43.1], [-3.95, 10.98, 43.26], [-4.9, 9.95, 41.11], [-2.5, 9.61, 41.16], [-3.45, 8.59, 39.11], [-3.95, 10.98, 39.1], [-4.9, 9.95, 37.09], [-2.5, 9.62, 37.06], [-3.44, 8.61, 35.0], [-3.95, 10.99, 35.08], [-4.94, 9.92, 33.16], [-2.51, 9.65, 32.93], [1.35, 7.91, 43.1], [0.85, 10.3, 43.26], [-0.1, 9.27, 41.11], [2.3, 8.93, 41.16], [1.35, 7.91, 39.11], [0.85, 10.29, 39.1], [-0.11, 9.28, 37.07], [2.29, 8.93, 37.06], [1.33, 7.9, 34.98], [0.83, 10.29, 35.06], [-0.07, 9.37, 32.98], [2.31, 8.91, 32.97], [4.25, 5.18, 43.1], [3.75, 7.57, 43.26], [2.8, 6.55, 41.11], [5.2, 6.21, 41.16], [4.25, 5.18, 39.11], [3.75, 7.57, 39.1], [2.81, 6.54, 37.09], [5.21, 6.21, 37.07], [4.25, 5.18, 35.03], [3.73, 7.56, 35.09], [2.74, 6.44, 33.15], [5.17, 6.24, 32.93], [-1.55, 10.64, 43.1], [-2.05, 13.02, 43.26], [-3.0, 12.0, 41.11], [-0.6, 11.66, 41.16], [-1.55, 10.64, 39.11], [-2.06, 13.02, 39.1], [-3.0, 12.01, 37.08], [-0.6, 11.66, 37.05], [-1.56, 10.65, 34.98], [-2.04, 13.05, 35.06], [-2.98, 12.1, 33.15], [-0.64, 11.72, 32.88], [3.25, 9.95, 43.1], [2.75, 12.34, 43.26], [1.8, 11.32, 41.11], [4.2, 10.98, 41.16], [3.25, 9.95, 39.11], [2.75, 12.34, 39.1], [1.8, 11.31, 37.08], [4.19, 10.98, 37.08], [3.24, 9.96, 35.01], [2.74, 12.33, 35.04], [1.7, 11.28, 33.05], [4.3, 10.93, 32.98], [6.15, 7.23, 43.1], [5.65, 9.62, 43.26], [4.7, 8.59, 41.11], [7.1, 8.25, 41.16], [6.15, 7.23, 39.11], [5.65, 9.61, 39.1], [4.7, 8.59, 37.09], [7.1, 8.25, 37.06], [6.15, 7.26, 34.99], [5.67, 9.64, 35.09], [4.73, 8.64, 33.2], [7.07, 8.34, 32.89], [0.35, 12.68, 43.1], [-0.16, 15.07, 43.26], [-1.11, 14.04, 41.11], [1.29, 13.7, 41.16], [0.35, 12.68, 39.11], [-0.16, 15.07, 39.1], [-1.1, 14.05, 37.06], [1.29, 13.7, 37.05], [0.35, 12.69, 34.99], [-0.16, 15.07, 35.01], [-1.13, 14.08, 33.01], [1.26, 13.7, 32.91]], "relaxed_positions_A": [[5.01, 5.8, 7.14], [-5.6, 11.34, 7.98], [-3.28, 12.27, 8.8], [-1.68, 13.99, 8.24], [1.71, 4.21, 9.55], [-3.16, 9.85, 9.13], [2.64, 7.87, 9.72], [-7.53, 8.99, 9.69], [-5.54, 10.36, 10.32], [-1.34, 11.2, 9.94], [-4.29, 12.8, 10.76], [0.35, 6.11, 11.81], [6.15, 7.09, 11.82], [-6.56, 8.38, 11.93], [-4.46, 9.69, 12.47], [2.25, 2.63, 12.62], [-0.86, 8.91, 12.78], [2.79, 6.32, 12.78], [-2.39, 12.47, 13.95], [-1.39, 14.79, 14.05], [1.61, 7.54, 14.41], [0.14, 4.53, 15.1], [5.24, 7.46, 15.19], [3.77, 4.44, 15.88], [-2.49, 13.55, 16.24], [-1.49, 15.86, 16.34], [2.58, 5.66, 17.51], [-2.46, 11.25, 17.51], [-5.01, 9.33, 17.72], [1.72, 2.32, 17.74], [-4.91, 11.78, 18.37], [-1.28, 13.08, 18.42], [5.0, 5.89, 18.48], [0.93, 7.55, 19.86], [-1.49, 8.54, 19.92], [-6.01, 9.84, 19.97], [-3.94, 11.12, 20.6], [2.79, 4.11, 20.62], [0.25, 2.19, 20.82], [3.35, 7.78, 20.83], [-1.84, 13.93, 21.99], [-0.28, 8.07, 22.1], [-5.98, 9.0, 22.46], [0.69, 5.98, 23.14], [-2.35, 8.91, 23.24], [4.32, 5.9, 23.92], [-1.94, 15.01, 24.29], [0.18, 0.96, 24.39], [3.15, 7.17, 25.52], [-1.95, 12.66, 25.56], [-4.7, 10.83, 25.67], [2.04, 3.85, 25.91], [4.26, 5.07, 26.37], [-0.16, 6.35, 26.47], [5.55, 7.33, 26.5], [-6.46, 8.79, 28.16], [-1.04, 10.54, 29.1], [-5.47, 11.27, 28.0], [-3.47, 12.62, 28.57], [3.21, 5.54, 28.6], [1.27, 3.23, 29.78], [-4.26, 9.32, 28.72], [-1.6, 15.08, 30.81], [-7.65, 8.77, 30.53], [-3.93, 11.0, 31.33], [3.59, 7.7, 31.35], [-3.14, 5.8, 7.14], [2.55, 11.34, 7.98], [-2.72, 4.1, 8.8], [-1.12, 5.81, 8.24], [1.16, 12.38, 9.55], [4.99, 9.85, 9.13], [-5.51, 7.87, 9.72], [0.62, 8.99, 9.69], [2.61, 10.36, 10.32], [-0.78, 3.02, 9.94], [-3.74, 4.62, 10.76], [-0.2, 14.29, 11.81], [-2.0, 7.09, 11.82], [1.58, 8.38, 11.93], [3.69, 9.69, 12.47], [1.7, 10.81, 12.62], [-0.31, 0.73, 12.78], [-5.36, 6.32, 12.78], [-1.84, 4.3, 13.95], [-0.84, 6.61, 14.05], [-6.54, 7.54, 14.41], [-0.42, 12.7, 15.1], [-2.91, 7.46, 15.19], [-4.38, 4.44, 15.88], [-1.94, 5.37, 16.24], [-0.93, 7.68, 16.34], [-5.57, 5.66, 17.51], [-1.91, 3.07, 17.51], [3.14, 9.33, 17.72], [1.17, 10.5, 17.74], [3.24, 11.78, 18.37], [-0.73, 4.9, 18.42], [-3.15, 5.89, 18.48], [-7.22, 7.55, 19.86], [6.66, 8.54, 19.92], [2.14, 9.84, 19.97], [4.21, 11.12, 20.6], [2.24, 12.29, 20.62], [-0.31, 10.37, 20.82], [-4.8, 7.78, 20.83], [-1.28, 5.75, 21.99], [-8.43, 8.07, 22.1], [2.17, 9.0, 22.46], [0.14, 14.16, 23.14], [5.8, 8.91, 23.24], [-3.83, 5.9, 23.92], [-1.38, 6.83, 24.29], [-0.38, 9.14, 24.39], [-4.97, 7.18, 25.53], [-1.34, 4.53, 25.54], [3.59, 10.84, 25.89], [1.66, 12.07, 26.01], [-3.74, 5.13, 26.39], [-0.76, 14.48, 26.48], [-2.53, 7.4, 26.47], [1.79, 9.16, 28.57], [-0.49, 1.79, 29.11], [2.82, 11.5, 28.19], [-2.63, 4.5, 28.61], [-4.52, 5.8, 28.59], [0.49, 12.32, 29.23], [4.09, 9.5, 28.87], [-0.66, 8.07, 31.08], [0.81, 10.3, 30.61], [2.96, 11.76, 31.16], [-5.82, 7.18, 31.07], [-2.45, 3.83, 43.16], [-2.95, 6.22, 43.32], [-3.9, 5.2, 41.16], [-1.5, 4.86, 41.21], [-2.45, 3.83, 39.16], [-2.95, 6.22, 39.16], [-3.9, 5.2, 37.09], [-1.5, 4.87, 37.11], [-2.45, 3.85, 35.07], [-2.95, 6.22, 35.03], [-3.91, 5.14, 33.11], [-1.49, 4.86, 32.95], [0.46, 1.11, 43.16], [-0.05, 3.49, 43.32], [-1.0, 2.47, 41.16], [1.4, 2.13, 41.21], [0.46, 1.11, 39.16], [-0.05, 3.49, 39.16], [-1.01, 2.48, 37.14], [1.4, 2.12, 37.1], [0.49, 1.12, 35.0], [-0.05, 3.5, 35.12], [-0.94, 2.53, 33.17], [1.37, 2.16, 32.74], [-5.35, 6.56, 43.16], [-5.85, 8.95, 43.32], [-6.8, 7.92, 41.16], [-4.4, 7.58, 41.21], [-5.35, 6.56, 39.16], [-5.85, 8.94, 39.16], [-6.8, 7.91, 37.11], [-4.4, 7.57, 37.08], [-5.36, 6.53, 34.99], [-5.84, 8.92, 35.09], [-6.81, 7.98, 33.08], [-4.32, 7.56, 32.98], [-0.55, 5.88, 43.16], [-1.05, 8.27, 43.32], [-2.0, 7.24, 41.16], [0.4, 6.9, 41.21], [-0.55, 5.88, 39.16], [-1.05, 8.26, 39.16], [-2.01, 7.26, 37.09], [0.4, 6.91, 37.1], [-0.55, 5.9, 35.03], [-1.04, 8.28, 35.05], [-1.96, 7.3, 33.07], [0.45, 6.82, 32.9], [2.35, 3.15, 43.16], [1.85, 5.54, 43.32], [0.9, 4.51, 41.16], [3.3, 4.17, 41.21], [2.35, 3.15, 39.16], [1.85, 5.54, 39.16], [0.9, 4.51, 37.13], [3.3, 4.16, 37.1], [2.33, 3.11, 35.01], [1.84, 5.51, 35.13], [0.9, 4.48, 33.17], [3.28, 4.17, 32.94], [-3.45, 8.6, 43.16], [-3.95, 10.99, 43.32], [-4.9, 9.97, 41.16], [-2.5, 9.63, 41.21], [-3.45, 8.6, 39.16], [-3.95, 10.99, 39.16], [-4.9, 9.95, 37.12], [-2.5, 9.64, 37.09], [-3.43, 8.62, 35.02], [-3.96, 11.0, 35.1], [-4.95, 9.95, 33.17], [-2.52, 9.67, 32.94], [1.35, 7.92, 43.16], [0.85, 10.31, 43.32], [-0.1, 9.29, 41.16], [2.3, 8.94, 41.21], [1.35, 7.92, 39.16], [0.85, 10.31, 39.16], [-0.1, 9.29, 37.1], [2.29, 8.93, 37.1], [1.32, 7.9, 34.99], [0.84, 10.31, 35.07], [-0.09, 9.39, 32.97], [2.28, 8.94, 33.01], [4.25, 5.2, 43.16], [3.75, 7.58, 43.32], [2.8, 6.56, 41.16], [5.2, 6.22, 41.21], [4.25, 5.2, 39.16], [3.75, 7.58, 39.16], [2.81, 6.54, 37.14], [5.21, 6.22, 37.1], [4.24, 5.19, 35.05], [3.73, 7.57, 35.13], [2.77, 6.46, 33.18], [5.19, 6.25, 32.93], [-1.55, 10.65, 43.16], [-2.05, 13.04, 43.32], [-3.0, 12.01, 41.16], [-0.6, 11.67, 41.21], [-1.55, 10.65, 39.16], [-2.05, 13.03, 39.16], [-3.0, 12.03, 37.12], [-0.6, 11.68, 37.08], [-1.55, 10.66, 34.99], [-2.04, 13.07, 35.08], [-2.99, 12.1, 33.18], [-0.65, 11.74, 32.89], [3.25, 9.97, 43.16], [2.75, 12.35, 43.32], [1.8, 11.33, 41.16], [4.2, 10.99, 41.21], [3.25, 9.97, 39.16], [2.75, 12.35, 39.16], [1.81, 11.31, 37.12], [4.19, 10.99, 37.1], [3.24, 9.97, 35.03], [2.74, 12.33, 35.06], [1.69, 11.31, 33.04], [4.31, 10.92, 32.99], [6.15, 7.24, 43.16], [5.65, 9.63, 43.32], [4.7, 8.6, 41.16], [7.1, 8.26, 41.21], [6.15, 7.24, 39.16], [5.65, 9.63, 39.16], [4.71, 8.6, 37.14], [7.11, 8.27, 37.09], [6.15, 7.27, 35.0], [5.67, 9.64, 35.11], [4.69, 8.61, 33.23], [7.05, 8.36, 32.89], [0.35, 12.69, 43.16], [-0.15, 15.08, 43.32], [-1.1, 14.06, 41.16], [1.3, 13.72, 41.21], [0.35, 12.69, 39.16], [-0.15, 15.08, 39.16], [-1.1, 14.07, 37.1], [1.29, 13.7, 37.09], [0.34, 12.71, 34.98], [-0.16, 15.09, 35.04], [-1.12, 14.12, 33.03], [1.27, 13.72, 32.91]], "largest_force_eV_per_A": 0.051}, "notes_on_the_results": {"warnings": ["The slab of V₂Se₉ carries a field, by which its levels are put 0.19 eV lower at the interface than in its middle. The values are less sure for that.", "Alone, the slab of V₂Se₉ has states deep in its gap, as a face that isn't fully reconstructed does. Its bare levels, the dipole and the work may therefore be far from a real surface's, and so may the line-up where the crystals hardly bond.", "The joined cell has rearranged, moving an atom of Se in V₂Se₉ by 2.4 Å, and another search could end elsewhere.", "The crystals have begun to react or mix, and the values include that. These atoms have lost at least half of their shortest bonds to their own crystal, and are bonded to the other: 4 Se of V₂Se₉ (from Se to Ni) and 1 Se of V₂Se₉ (from V to Ni)."]}, "run_times": ["structure search with the learned potential PET-MAD and D3 (276 atoms): 595 s on 16 vCPUs (AMD EPYC).", "r²SCAN+rVV10 potentials and edges of a bulk crystal in our DFT code (22 atoms): 25 s on 16 vCPUs (Intel Xeon).", "HSE06 band edges of a bulk crystal in our DFT code (22 atoms): 12 s on 60 vCPUs (AMD EPYC).", "r²SCAN+rVV10 relaxation of a slab in our DFT code, 3 runs (132 to 276 atoms): 93 to 2,041 s each on 16 vCPUs (AMD EPYC, Intel Xeon).", "r²SCAN+rVV10 single point of a slab in our DFT code (276 atoms): 1,159 s on 60 vCPUs (Intel Xeon).", "r²SCAN+rVV10 single point of a slab in our DFT code, 2 runs (132 to 144 atoms): 211 to 1,008 s each on 16 vCPUs (Intel Xeon)."]}